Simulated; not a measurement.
{"title": "Ordered monolayers of R–SH (R = dodecyl) on bare tetragonal W₂N(001), of the β-Mo₂N type", "method": "Plane-wave PAW DFT in VASP 6.6.1, at 0 K with no vibrations. rev-vdW-DF2 relaxed the structures, and r²SCAN+rVV10, optB88-vdW and BEEF-vdW are single points on those. The three vdW-DFs use VASP's recommended PAW datasets at 500 eV, and r²SCAN+rVV10 harder ones at 600 eV. The single points have real-space projectors, a dipole correction and on a metal a finer mesh of k-points than the relaxations. Smearing is Gaussian, of 0.15 eV on a metal and otherwise 0.03, and energies are extrapolated to none. At each density, rigid molecules with extended chains were packed from random starts, the learned potential PET-MAD-S with D3 relaxed and varied the best of those, and DFT relaxed the lowest few. The free molecule is the lowest of up to four conformers, with its chain extended.", "known_errors": "This kind of calculation missed our marks against measured monolayers, each of which was compared at its measured density, or else at the one with the lowest energy per molecule. For 33 layers the change of work function was off by 0.5 to 0.6 eV (69 to 87%, by the functional), mostly too negative, which is about as poor as guessing one value. Only 8 of those were measured from a clean face, and there rev-vdW-DF2 was off by 0.4 eV (56%). The tilts of 22 were off by 23° (109%), mostly too large. The thicknesses of 13 were off by 18%, and the densities of 18 by 19%, both mostly too small. The energies are unchecked. A second, harder search of 55 random layers found a packing over 0.1 eV lower for 3 of them, by up to 0.3 eV (16%). It moved their changes of work function, which depend strongly on the packing, by about 0.14 eV (12%) on average, and by up to 1.6 eV. Finer k-points moved 16 layers' energies by at most 0.02 eV (0.3% on average). The layer is a perfect crystal with at most three molecules in its cell, on a flat face. So small a cell can space the heads unevenly, which overstates a layer's crowding. A real layer has disordered chains, domains and pinholes, and may rebuild the face, as thiolates do on Cu, Ag and Au by binding adatoms. The search started from the stated form of the head, with acidic protons free to move, so another form may be lower. No barrier to forming the layer, or to its falling apart, was calculated. The energies leave out the entropy that a gas loses on binding, and any solvent, so they don't by themselves say which density forms. ", "face": {"name": "bare tetragonal W₂N(001), of the β-Mo₂N type", "made": "The slab was cut from the bulk crystal, with 4 atomic layers. The lowest 2 are held at the bulk's places. The best arrangements from annealing with the learned potential PET-MAD-S were at most 0.01 eV lower in DFT. It keeps the lattice constants of r²SCAN+rVV10, and was relaxed again in each layer's own cell.", "caveat": "This ordered crystal is a model of the cubic phase, whose N atoms are disordered.", "known_error": "The values are for the face as it was prepared, unless a doubt says otherwise. "}, "molecule": {"formula": "C₁₂H₂₆S", "smiles": "SCCCCCCCCCCCC", "R": "dodecyl"}, "equation": "R–SH → RS* + ½ H₂", "notation": "* marks what is on the face, and a negative energy is downhill from the clean face and the gas. A tilt is from the face's normal, and the thickness runs from the clean face's highest atom to each molecule's highest, both other than H, and is averaged over the cell's molecules. The change of work function is that of the vacuum level over the face, against that under the slab.", "layers": [{"molecules_per_nm²": 5.46, "area_per_molecule_Å²": 18.3, "molecules_in_the_cell": 1, "k_points": "10×10", "energy_per_area_in_rev-vdW-DF2_eV_per_nm²": -17.3, "work_function_of_the_clean_slab_eV": {"rev-vdW-DF2": 4.23, "r²SCAN+rVV10": 3.92, "optB88-vdW": 4.24, "BEEF-vdW": 4.18}, "tilt_of_each_tail_degrees": [23], "thickness_Å": 15.9, "gauche_bonds_within_the_cell's_tails": 0, "each_molecule's_bonds_to_the_face_Å": ["S–W 2.52, S–W 2.55"], "packings_relaxed_with_the_potential": 50, "DFT's_other_packings_above_it_eV_per_molecule": [0.0, 0.01]}, {"molecules_per_nm²": 3.64, "area_per_molecule_Å²": 27.5, "molecules_in_the_cell": 2, "k_points": "5×7", "energy_per_area_in_rev-vdW-DF2_eV_per_nm²": -11.6, "work_function_of_the_clean_slab_eV": {"rev-vdW-DF2": 4.23, "r²SCAN+rVV10": 3.92, "optB88-vdW": 4.24, "BEEF-vdW": 4.18}, "tilt_of_each_tail_degrees": [52, 53], "thickness_Å": 11.5, "gauche_bonds_within_the_cell's_tails": 0, "each_molecule's_bonds_to_the_face_Å": ["S–W 2.52, S–W 2.54", "S–W 2.53, S–W 2.55, S–W 2.96, S–W 3.20"], "packings_relaxed_with_the_potential": 80, "DFT's_other_packings_above_it_eV_per_molecule": [0.02, 0.1]}], "between_the_densities": {"molecules_per_nm²_with_the_lowest_energy_per_molecule": {"rev-vdW-DF2": 3.64, "r²SCAN+rVV10": 3.64, "optB88-vdW": 5.46, "BEEF-vdW": 3.64}, "one_density_is_within_0.05_eV_of_the_lowest_in_every_method": true, "energy_of_each_added_molecule_eV": {"from 3.64 to 5.46 per nm²": {"rev-vdW-DF2": -3.1, "optB88-vdW": -3.6, "BEEF-vdW": -2.3}}, "note": "An added molecule's energy is a small difference between two layers, which magnifies their errors several times."}, "structure_of_one_layer": {"molecules_per_nm²": 5.46, "cell_Å": [[3.026, -3.026, 0.0], [3.026, 3.026, 0.0], [0.0, 0.0, 42.0]], "atoms_Å": ["W 3.03 -0.00 1.00 held", "N 1.51 -1.51 1.14 held", "W 0.00 0.00 1.29 held", "W 1.51 1.51 2.96 held", "N 3.03 0.00 3.10 held", "W 1.51 -1.51 3.25 held", "W 3.00 -3.03 5.15", "N 4.54 -1.52 5.07", "W 3.03 -0.05 5.35", "W 1.55 -1.45 7.05", "N -0.09 -0.01 7.29", "W 4.63 -1.68 7.16", "S 2.14 -0.12 9.14", "C 0.75 -0.16 10.36", "C 1.03 0.78 11.52", "C -0.01 0.67 12.64", "C 0.28 1.57 13.83", "C -0.73 1.43 14.97", "C -0.43 2.30 16.18", "C -1.44 2.14 17.32", "C -1.13 3.01 18.54", "C -2.14 2.84 19.68", "C -1.82 3.68 20.91", "C -2.81 3.47 22.06", "C -2.47 4.26 23.32", "H 0.68 -1.21 10.70", "H -0.19 0.09 9.84", "H 1.07 1.82 11.14", "H 2.03 0.56 11.94", "H -1.02 0.90 12.23", "H -0.06 -0.38 12.98", "H 1.30 1.34 14.22", "H 0.32 2.62 13.50", "H -1.74 1.67 14.58", "H -0.78 0.37 15.28", "H -0.39 3.36 15.87", "H 0.58 2.06 16.56", "H -1.48 1.08 17.62", "H -2.45 2.39 16.94", "H -0.12 2.76 18.91", "H -1.09 4.07 18.24", "H -2.19 1.77 19.96", "H -3.15 3.10 19.31", "H -1.78 4.75 20.64", "H -0.80 3.42 21.27", "H -2.85 2.40 22.30", "H -3.83 3.75 21.71", "H -2.46 5.35 23.13", "H -1.47 3.99 23.70", "H -3.20 4.07 24.13"]}, "run_times": ["rev-vdW-DF2 relaxation of a molecule in VASP, with the learned potential PET-MAD-S choosing the steps, 2 runs (39 atoms): 254 to 431 s each on 32 vCPUs (AMD EPYC).", "single points of a molecule in VASP, in rev-vdW-DF2, optB88-vdW, BEEF-vdW (39 atoms): 370 s on 32 vCPUs (AMD EPYC).", "single points of a molecule in VASP, in r²SCAN+rVV10 (39 atoms): 375 s on 32 vCPUs (AMD EPYC).", "rev-vdW-DF2 relaxation of a molecule in VASP, with the learned potential PET-MAD-S choosing the steps (2 atoms): 160 s on 8 vCPUs (AMD EPYC).", "single points of a molecule in VASP, in rev-vdW-DF2, optB88-vdW, BEEF-vdW (2 atoms): 206 s on 8 vCPUs (AMD EPYC).", "single points of a molecule in VASP, in r²SCAN+rVV10 (2 atoms): 183 s on 8 vCPUs (AMD EPYC).", "search over packings with the learned potential PET-MAD-S and D3 (50 atoms): 165 s on 16 vCPUs (AMD EPYC).", "rev-vdW-DF2 relaxation in VASP, with the learned potential PET-MAD-S choosing the steps, 7 runs (12 to 50 atoms): 522 to 6,892 s each on 16 vCPUs (AMD EPYC, Intel Xeon).", "single points in VASP, in rev-vdW-DF2, optB88-vdW, BEEF-vdW, 3 runs (12 to 50 atoms): 1,083 to 4,034 s each on 16 vCPUs (AMD EPYC, Intel Xeon).", "single points in VASP, in r²SCAN+rVV10, 4 runs (12 to 112 atoms): 1,428 to 5,518 s each on 32 vCPUs (AMD EPYC, Intel Xeon).", "single points in VASP, in rev-vdW-DF2, with spin (50 atoms): 659 s on 16 vCPUs (AMD EPYC).", "search over packings with the learned potential PET-MAD-S and D3 (112 atoms): 632 s on 32 vCPUs (AMD EPYC).", "rev-vdW-DF2 relaxation in VASP, with the learned potential PET-MAD-S choosing the steps, 3 runs (112 atoms): 4,857 to 7,647 s each on 32 vCPUs (AMD EPYC).", "single points in VASP, in rev-vdW-DF2, optB88-vdW, BEEF-vdW (112 atoms): 5,389 s on 32 vCPUs (AMD EPYC).", "single points in VASP, in rev-vdW-DF2, with spin (112 atoms): 1,632 s on 32 vCPUs (Intel Xeon)."]}